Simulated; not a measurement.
{"material": "Fm-3m K₂Pt(110) on P-3m1 GeSb₄Te₇(0001)", "family": "junctions of semiconductors and insulators", "design": {"substrate": "GeSb4Te7", "film": "K2Pt", "fit": 1}, "method": "Our DFT code. r²SCAN+rVV10 with PAW at 480 eV and a dipole correction, on two stoichiometric slabs that meet at one interface, in vacuum. A metal's slab is about 12 Å thick, and another's about 18 to 22 Å, or less in the densest crystals. The learned potential PET-MAD, with D3, thins the strained film, relaxes each slab's far face, and searches the placings of a few stored endings. It moves a magnetic metal, and some other magnets, only as a whole, and those thin as a usual metal does. For up to three pairs of endings, DFT then relaxes up to 6 Å on each side of the interface, with the rest of the film rigid, and the same atoms of each slab alone. The values are those of the pair with the highest work of separation less the cost of its two cuts, which is the potential's less what the bare slabs gain in DFT. Band edges are the unstrained bulk crystals' in HSE06, plus spin–orbit shifts from r²SCAN in VASP where an element is as heavy as Cu (in a magnet, only with Se, Br, Te or I). They are lined up by the atoms' potentials in each slab's middle, and followed to the interface along any field there. Where a metal's carriers enter r²SCAN's own bands, they are read just behind the relaxed atoms. The crystals were relaxed once beforehand in VASP's r²SCAN+rVV10, and PET-MAD ranked their faces.", "check_against_measurements": {"summary": "The valence offsets were compared with published measurements on 103 pairs, whatever face was measured, and the conduction offsets on 40, many of them derived from measured gaps. They were 0.91 and 0.93 eV off (root mean square). Half of the valence offsets were within 0.38 eV, but 19 missed by over 1 eV, and the worst by 3.9 eV. Sorted afterwards, those with a face that is said to be made neutral by a partly filled plane, or with a warning of a field, did no better than predicting no change, and those with a gap of over 6 eV were about 1.2 eV off. The work and the dipole are unchecked. About a fifth of the library was added after this comparison: most of its magnets, ordered alloys and semimetals, every crystal of over 24 atoms, and those with Pr, Nd or a noble gas.", "properties": {"valence offset": {"bar": "missed, with a mean error in a change of 0.92 eV, against a bar of 0.35 and 1.76 for predicting no change", "least_change_taken_as_resolved": "0.95 eV"}, "conduction offset": {"bar": "missed, with a mean error in a change of 0.70 eV, against a bar of 0.35 and 1.42 for predicting no change", "least_change_taken_as_resolved": "0.95 eV"}}}, "known_limit": "Our DFT code often warns that a k-mesh, which is shifted off Γ, lacks the crystal's symmetry. For 107 bulk crystals with that warning, the HSE06 gaps were within 0.1 eV of VASP's. Its effect on the slabs is untested.", "no_result": "The band edges of bulk GeSb₄Te₇ couldn't be calculated, so no DFT was run on the interface. The electrons did not reach self-consistency.", "run_times": ["structure search with the learned potential PET-MAD and D3 (228 atoms): 332 s on 16 vCPUs (AMD EPYC).", "r²SCAN+rVV10 potentials and edges of a bulk crystal in our DFT code, 2 runs (3 to 12 atoms): 7 to 17 s each on 16 vCPUs (AMD EPYC).", "HSE06 band edges of a bulk crystal in our DFT code, 2 runs (3 to 12 atoms): 7 to 36 s each on 16 vCPUs (AMD EPYC)."]}